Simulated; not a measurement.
{"series": "The ideal strength of hcp crystals in shear on (1 1 -2 0) along [0 0 0 1]", "what_changes": "the crystal", "about": "These values are gathered from the members' own records, and the series may have further members that aren't given here. A pair of members is compared in the methods that have both. The methods disagree on it if two put it in opposite orders, each by more than any stated margin, and it's otherwise too close to tell if one is within that margin. Signs are counted likewise. A percentage is null where the mean size is within the margin. Agreement between methods doesn't show that they're right.", "quantities": [{"quantity": "the peak stress, in GPa", "methods_and_checks": ["The ideal strength is the first peak of the true stress against the engineering strain, along a path that keeps the cell's periodicity and the symmetry that the load leaves. It is an upper bound for a crystal with no defects, and real ones usually fail far below it. Each functional followed its own path in VASP 6.6.1 (a patched build). On the cases calculated so far, the main method missed its check against published measurements, most of them taken from abstracts or at second hand: a crystal's lowest limit in shear differed from the stress at an indenter's first pop-in by 38% (1.9 GPa) at the median of 22 crystals, and was the higher in 12, and the order was right in 83% of the pairs whose measurements differ by over 30%."], "members": [{"member": "hcp Co", "note": "In PBEsol the path becomes unstable at very roughly 10.9% strain and 10.2 GPa, which is 87% of its highest stress, by a long elastic wave that runs along about (-0.8, 0, 0.6) in x, y and z and moves the atoms along (0, -1, 0). The tests place it only between 10.0 and 10.9 GPa. Beyond that the crystal would leave this path. It may fail there, or turn into a less symmetric form that carries more, which wasn't followed. r²SCAN wrongly puts hcp Co 33 meV an atom above fcc, and in it the basal planes gain about 4 meV an atom by pairing up, even with no load. Where the load's symmetry allows, its path falls into that form, so an early peak of its own is probably the functional's fault.", "PBEsol": 11.7, "r2SCAN": 6.8, "RPBE": 8.98}, {"member": "hcp Ru", "note": "In r²SCAN the path becomes unstable at about 10.6% strain and 17.9 GPa, which is 83% of its highest stress, by a soft phonon at q = (0.5, -0.5, 0). Beyond that the crystal would leave this path. It may fail there, or turn into a less symmetric form that carries more, which wasn't followed.", "r2SCAN": 21.4, "PBEsol": 22.5, "RPBE": 19.1}], "agreement": {"margin": 0.2, "all methods": {"on_each_member's_sign": {"agree": 2, "disagree": 0}, "on_each_pair's_order": {"agree": 1, "disagree": 0}}, "r2SCAN against PBEsol": {"on_each_member's_sign": {"agree": 2, "disagree": 0}, "on_each_pair's_order": {"agree": 1, "disagree": 0}, "mean_difference": -3.0, "mean_absolute_difference_as_percent_of_the_mean_size": 17.5, "mean_absolute_difference_in_changes_between_members_as_percent_of_their_mean_size": 35.2}, "RPBE against PBEsol": {"on_each_member's_sign": {"agree": 2, "disagree": 0}, "on_each_pair's_order": {"agree": 1, "disagree": 0}, "mean_difference": -3.06, "mean_absolute_difference_as_percent_of_the_mean_size": 17.9, "mean_absolute_difference_in_changes_between_members_as_percent_of_their_mean_size": 6.3}}}, {"quantity": "the strain at the peak, in per cent", "methods_and_checks": ["The ideal strength is the first peak of the true stress against the engineering strain, along a path that keeps the cell's periodicity and the symmetry that the load leaves. It is an upper bound for a crystal with no defects, and real ones usually fail far below it. Each functional followed its own path in VASP 6.6.1 (a patched build). On the cases calculated so far, the main method missed its check against published measurements, most of them taken from abstracts or at second hand: a crystal's lowest limit in shear differed from the stress at an indenter's first pop-in by 38% (1.9 GPa) at the median of 22 crystals, and was the higher in 12, and the order was right in 83% of the pairs whose measurements differ by over 30%."], "members": [{"member": "hcp Co", "note": "In PBEsol the path becomes unstable at very roughly 10.9% strain and 10.2 GPa, which is 87% of its highest stress, by a long elastic wave that runs along about (-0.8, 0, 0.6) in x, y and z and moves the atoms along (0, -1, 0). The tests place it only between 10.0 and 10.9 GPa. Beyond that the crystal would leave this path. It may fail there, or turn into a less symmetric form that carries more, which wasn't followed. r²SCAN wrongly puts hcp Co 33 meV an atom above fcc, and in it the basal planes gain about 4 meV an atom by pairing up, even with no load. Where the load's symmetry allows, its path falls into that form, so an early peak of its own is probably the functional's fault.", "PBEsol": 15.5, "r2SCAN": 10.5, "RPBE": 15.0}, {"member": "hcp Ru", "note": "In r²SCAN the path becomes unstable at about 10.6% strain and 17.9 GPa, which is 83% of its highest stress, by a soft phonon at q = (0.5, -0.5, 0). Beyond that the crystal would leave this path. It may fail there, or turn into a less symmetric form that carries more, which wasn't followed.", "r2SCAN": 17.5, "PBEsol": 17.5, "RPBE": 17.5}], "agreement": {"margin": 2.0, "all methods": {"on_each_member's_sign": {"agree": 2, "disagree": 0}, "on_each_pair's_order": {"agree": 0, "disagree": 0, "too_close_to_tell": 1}}, "r2SCAN against PBEsol": {"on_each_member's_sign": {"agree": 2, "disagree": 0}, "on_each_pair's_order": {"agree": 0, "disagree": 0, "too_close_to_tell": 1}, "mean_difference": -2.5, "mean_absolute_difference_as_percent_of_the_mean_size": 15.2, "mean_absolute_difference_in_changes_between_members_as_percent_of_their_mean_size": null}, "RPBE against PBEsol": {"on_each_member's_sign": {"agree": 2, "disagree": 0}, "on_each_pair's_order": {"agree": 0, "disagree": 0, "too_close_to_tell": 1}, "mean_difference": -0.25, "mean_absolute_difference_as_percent_of_the_mean_size": 1.5, "mean_absolute_difference_in_changes_between_members_as_percent_of_their_mean_size": null}}}]}